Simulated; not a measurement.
{"formula": "TcOCl4", "space_group": "P2_1/c", "property": "orbital make-up of the electronic states", "method": {"name": "r²SCAN+rVV10, with Löwdin's projections of the states", "program": "our DFT code", "known_error": "In our tests on 61 crystals, our DFT code and VASP agreed within 0.05 eV on a centre and 1 point on a share nine times in ten, but another choice of orbitals often changes a share by 10 to 60% of itself, and typically moves a centre by 0.1 eV, or by 0.3 for an early metal's d and 0.7 for a metal's p."}, "notes": ["Our DFT code projects the states on free atoms' orbitals, made orthogonal by Löwdin's method, and our own script averages over energy, so counts and shares are approximate.", "A shell's centre is the mean energy of the middle 80% of its filled states, over all its element's atoms, and its marks are the means around their 10% and 90% points. Its count includes its share of the bonds, so a formally empty shell has one too.", "What a shell has below the lowest energy that is counted, as in the 2s bands of N, O and F, is left out, so its count can be short.", "Energies are from the valence-band top, and states are counted down to −12 eV. A shell may have gaps between its marks, so its centre is a mean and needn't be a level. Weight in a distant band can pull a mark far out, and the centre too.", "The shares of the highest filled and the lowest empty state are means over any states that are degenerate with them. Those within 0.3 eV can differ, since a flatter band nearby can outweigh that state.", "The rest of the states lies in shells that aren't named, such as most elements' outer s, or in no orbital, as between the atoms. Most metals' empty p shells aren't projected on, so their neighbours' counts and shares take in part of that weight.", "The remaining notes are on the crystal's structure and ground state.", "Without a U, the gap in r²SCAN+rVV10 of a compound with moments on an open d shell can be several times too narrow.", "r²SCAN+rVV10 can choose the wrong magnetic order, or give one to a crystal that really has none."], "structure": {"cell": {"a": 8.918, "b": 5.542, "c": 11.915, "beta": 107.9}, "sites": [["Tc", "4e", 0.2402, 0.0969, 0.4655], ["O", "4e", 0.1087, 0.2179, 0.986], ["Cl", "4e", 0.1, 0.6859, 0.8376], ["Cl", "4e", 0.2717, 0.6923, 0.1064], ["Cl", "4e", 0.3031, 0.2505, 0.31], ["Cl", "4e", 0.4738, 0.2471, 0.0812]], "relaxed_in": "r²SCAN+rVV10", "starting_structure": "a guess, made by putting other elements into another crystal's structure, and relaxing or resizing it with learned potentials"}, "values": {"filled_shells": {"Tc 4d": {"electrons_per_atom": 4.8, "centre_eV": -4.65, "lower_mark_eV": -5.7, "upper_mark_eV": -1.2}, "O 2p": {"electrons_per_atom": 4.3, "centre_eV": -4.76, "lower_mark_eV": -5.8, "upper_mark_eV": -2.0}, "Cl 3p": {"electrons_per_atom": 5.3, "centre_eV": -2.05, "lower_mark_eV": -4.3, "upper_mark_eV": -0.5}}, "shares_within_0.3_eV_of_the_valence_band_top_percent": {"Cl 3p": 74, "Tc 4d": 25, "O 2p": 1, "the rest": 1}, "shares_within_0.3_eV_of_the_conduction_band_bottom_percent": {"Tc 4d": 63, "Cl 3p": 34, "O 2p": 1, "the rest": 1}, "shares_of_the_highest_filled_state_percent": {"Cl 3p": 68, "Tc 4d": 31, "the rest": 1}, "shares_of_the_lowest_empty_state_percent": {"Tc 4d": 65, "Cl 3p": 32, "O 2p": 2, "the rest": 2}}, "ground_state": {"method": "r²SCAN+rVV10", "program": "our DFT code", "energy_above_hull_meV_per_atom": 0, "magnetic_order": "antiferromagnetic"}, "run_times": {"this_property": ["Our DFT code, r²SCAN+rVV10 single point with density of states (24 atoms, 45 k-points, 350-point k-mesh for the density of states, spin-polarised): 6.1 min on 16 vCPUs (Intel Xeon)."]}}